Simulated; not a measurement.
{"property": "local vibrational modes of a defect", "host": "4H-SiC", "formula": "SiC", "defect": "Mg on a site of Si paired with vanadium (V, which isn't a vacancy) on a site of Si", "symbol": "Mg_Si–V_Si", "charge": "-2", "space_group_of_the_host": "P6_3mc", "series": ["Local modes of Mg on a site of Si paired with another defect, in 4H-SiC", "Local modes of Mg_Si–V_Si in 4H-SiC, by charge", "Local modes of Mg_Si–V_Si(-2) across hosts"], "method": "Every value is calculated by DFT, and not measured, in the plane-wave PAW program VASP 6.6.1, and is in the meta-GGA r²SCAN unless it's under another method's name. The cell has 96 sites, on the lattice of r²SCAN in our DFT code, with one mean-value k-point, a cutoff of 500 eV and the PAW files C_GW_new, Mg, Si and V_sv_GW. Its charge has a uniform background, and its forces no correction for that. Each run began with a rough one in PBEsol, from neutral atoms, whose mismatch in charge can set off a BRMIX warning there. The form and spin that it starts from were the lowest at this charge in HSE06, in a search of many sites, shapes and spins in our DFT code, on an earlier build, in which this charge is stable for some Fermi levels. That leaves out states whose carrier spreads into the host's bands. Such a search misses a lower form in about 4% of cases. r²SCAN relaxed that start, and moved the light atom (Mg#1) by ±0.02 Å along three axes. The other force constants began as the perfect supercell's in r²SCAN, with guessed springs for new bonds. Those that a local mode needs were then calculated, by further moves along it, until at least 95% of it lay along calculated moves. That analysis is by our own code. To compare methods, the screened hybrid HSE06 and the GGAs PBEsol and RPBE were each set to relax the defect in that cell, and to move it there along the highest of those modes, up to three (only the highest of a degenerate set), allowing for a small change in their shape. All keep that one lattice. Each method's own would change its values. There is no dispersion term, spin–orbit coupling, temperature or zero-point expansion of the lattice.", "lab_check": "For modes of heavier atoms, r²SCAN passed a check against 45 measured lines in semiconductors, with none in an oxide. It found no mode for one. Its harmonic values of the rest were 2.0% off on average and 9% at worst, and its changes between defects in one host were 8% off, with the right sign in 269 of the 270 that were over 3%. HSE06 was about 2% off, and PBEsol and RPBE 3 to 4% too low. Over both H and heavier atoms, 45 isotope shifts were 4.6% off. Most of the measured lines were read in abstracts, reviews and tables, and no mode in a gap of the host's bands was among them.", "known_error": "In 95 defects in oxides, nitrides and other crystals with wide gaps, a cell of about twice this size changed local modes by 0.5% on average and 2.6% at most, but for one that relaxed otherwise. A 2×2×2 k-mesh changed those of about 120 defects by 0.2% on average and 3% at most. Harder PAW files at 950 eV changed 115 defects' modes by 0.5% on average and 7% at most. Moving every atom changed three defects' by at most 0.2%. A mode near a band's edge can count as local in one cell and not in another, and one can be missed if it's weakly localised, above all in a gap, or if it lies mostly on a displaced neighbour. Under 1,000 cm⁻¹ HSE06's values, which come from its forces, are now and then rough. ", "definitions": "A local mode here lies outside the perfect crystal's phonon bands (over 1% above their top, or in a gap and 2.5% clear of them), and has at least 30% of its kinetic energy on the light atoms and their neighbours. The defect's other atoms may have modes of their own, which are given apart, and only where they were calculated and lie over 2% above the bands. The point group is that of the atoms within about 3 Å of the defect, to 0.05 Å. Modes that it makes degenerate are given as one, at their mean, since the cell's shape and its k-points can split them, and can lower the point group too. Wavenumbers are harmonic unless they're called anharmonic, and are for each element's commonest isotope. Whether a mode shows in infrared absorption or Raman scattering isn't calculated. A light atom's force constants and own wavenumbers are with every other atom held, along its three principal axes, and aren't lines of a spectrum. Its quartiles are those of the wavenumbers among which its kinetic energy along that axis is shared once all atoms move. Inside the host's bands these are rough, since they rest mostly on the perfect crystal's force constants, and are no sharp lines. A small v is a vacancy.", "structure_in_r²SCAN": {"shape": "One Mg lies on a 4-fold site of Si, with 4 C at 2.07 to 2.10 Å. One V lies on a 4-fold site of Si, with 4 C at 1.86 to 2.01 Å. Those two atoms are 3.04 Å apart.", "point_group": "C1", "atoms_Å": {"Mg#1": "0.000 0.000 0.000", "C#2": "-1.696 0.989 -0.671", "C#3": "1.711 0.972 -0.668", "C#4": "0.014 0.003 2.089", "C#5": "0.077 -1.978 -0.711", "V#6": "-1.519 -2.637 -0.024", "Si#7": "0.022 -1.795 -2.517", "Si#8": "1.574 -2.691 0.015"}, "largest_force_left_eV/Å": 0.008}, "electrons_in_r²SCAN": {"net_spin_μB": 1, "moments_in_the_atoms'_spheres_μB": {"V#6": 0.9}, "least_gap_within_one_spin_at_the_k_point_eV": 0.96, "energies_of_other_net_spins_above_it_unrelaxed_eV": {"3 μB": 2.04}}, "top_of_the_host's_phonon_bands_in_r²SCAN": "956 cm⁻¹, from the force constants of a perfect cell of 160 sites. Those lack the long-range field of the longest longitudinal optical waves, which may lie higher, or in a gap. Without that field a gap among the optical bands can also close, and a mode in it then isn't listed.", "local_modes": [{"r²SCAN_wavenumber_cm⁻¹": 707, "degeneracy": 1, "lies": "in the gap between the host's phonon bands, from 627 to 740 cm⁻¹", "motion": "It's mostly a motion of other atoms, with under a tenth of its kinetic energy on Mg#1.", "shares_of_its_kinetic_energy": {"C#4": 0.33, "C#3": 0.19, "Mg#1": 0.03}, "moves_for_a_longest_of_1": {"Mg#1": "-0.17 -0.03 -0.14", "C#2": "0.13 -0.07 0.08", "C#3": "0.61 0.36 -0.28", "C#4": "0.01 0.01 1.00", "C#5": "0.01 -0.13 -0.04"}, "changes_of_bonds_with_those_moves": {"Mg#1–C#2": -0.34, "Mg#1–C#3": 0.87, "Mg#1–C#4": 1.14}, "isotopes_in_r²SCAN": [{"change": "²⁶Mg in place of ²⁴Mg at Mg#1", "wavenumber_cm⁻¹": 706, "shift_cm⁻¹": -0.7}], "by_method_cm⁻¹": {"r²SCAN": 707, "HSE06": 707, "PBEsol": 690, "RPBE": 696}, "methods'_range_as_%_of_their_mean": 2.4}, {"r²SCAN_wavenumber_cm⁻¹": 704, "degeneracy": 1, "lies": "in the gap between the host's phonon bands, from 627 to 740 cm⁻¹", "motion": "It's mostly a motion of other atoms, with under a tenth of its kinetic energy on Mg#1.", "shares_of_its_kinetic_energy": {"C#2": 0.45, "Mg#1": 0.06, "C#4": 0.05, "C#3": 0.05}, "moves_for_a_longest_of_1": {"Mg#1": "0.25 -0.05 -0.01", "C#2": "-0.79 0.47 -0.39", "C#3": "-0.26 -0.14 0.13", "C#4": "-0.01 0.01 0.33", "C#5": "0.02 -0.08 -0.05"}, "changes_of_bonds_with_those_moves": {"Mg#1–C#2": 1.22, "Mg#1–C#3": -0.5, "Mg#1–C#4": 0.34}, "isotopes_in_r²SCAN": [{"change": "²⁶Mg in place of ²⁴Mg at Mg#1", "wavenumber_cm⁻¹": 702, "shift_cm⁻¹": -1.6}, {"change": "¹³C in place of ¹²C at C#2", "no_value": "It then mixes with other modes, or no longer counts as local."}], "by_method_cm⁻¹": {"r²SCAN": 704, "HSE06": 703, "PBEsol": 687, "RPBE": 694}, "methods'_range_as_%_of_their_mean": 2.4}, {"r²SCAN_wavenumber_cm⁻¹": 700, "degeneracy": 1, "lies": "in the gap between the host's phonon bands, from 627 to 740 cm⁻¹", "motion": "It's mostly a motion of other atoms, with under a tenth of its kinetic energy on Mg#1.", "shares_of_its_kinetic_energy": {"C#3": 0.36, "C#4": 0.14, "C#2": 0.07, "Mg#1": 0.06}, "moves_for_a_longest_of_1": {"Mg#1": "-0.10 -0.15 0.24", "C#2": "-0.34 0.23 -0.16", "C#3": "0.79 0.48 -0.39", "C#4": "0.01 0.01 -0.63"}, "changes_of_bonds_with_those_moves": {"Mg#1–C#2": 0.5, "Mg#1–C#3": 1.23, "Mg#1–C#4": -0.87}, "isotopes_in_r²SCAN": [{"change": "²⁶Mg in place of ²⁴Mg at Mg#1", "wavenumber_cm⁻¹": 698, "shift_cm⁻¹": -1.7}, {"change": "¹³C in place of ¹²C at C#3", "no_value": "It then mixes with other modes, or no longer counts as local."}], "by_method_cm⁻¹": {"r²SCAN": 700, "HSE06": 700, "PBEsol": 685, "RPBE": 691}, "methods'_range_as_%_of_their_mean": 2.2}, {"r²SCAN_wavenumber_cm⁻¹": 663, "degeneracy": 1, "lies": "in the gap between the host's phonon bands, from 627 to 740 cm⁻¹", "motion": "It's mostly a motion of other atoms, with under a tenth of its kinetic energy on Mg#1.", "shares_of_its_kinetic_energy": {"C#5": 0.58, "Si#8": 0.07, "Si#7": 0.07, "Mg#1": 0.05, "V#6": 0.04}, "moves_for_a_longest_of_1": {"Mg#1": "0.01 0.19 0.09", "C#3": "-0.04 -0.05 0.02", "C#4": "0.00 -0.01 -0.13", "C#5": "-0.17 -0.95 -0.26", "V#6": "0.10 0.07 -0.04", "Si#7": "0.01 0.06 0.21", "Si#8": "-0.14 0.16 -0.07"}, "changes_of_bonds_with_those_moves": {"Mg#1–C#3": -0.13, "Mg#1–C#4": -0.21, "Mg#1–C#5": 1.18}, "isotopes_in_r²SCAN": [{"change": "²⁶Mg in place of ²⁴Mg at Mg#1", "wavenumber_cm⁻¹": 661, "shift_cm⁻¹": -1.3}, {"change": "¹³C in place of ¹²C at C#5", "wavenumber_cm⁻¹": 648, "shift_cm⁻¹": -15.1}]}], "light_atoms_in_r²SCAN": [{"atom": "Mg#1", "neighbours_Å": {"C#2": 2.075, "C#3": 2.078, "C#4": 2.089, "C#5": 2.103}, "principal_axes": [{"axis": "-0.99 0.07 -0.08", "force_constant_eV/Å²": 14.7, "own_wavenumber_cm⁻¹": 408, "quartiles_cm⁻¹": [260, 330, 470]}, {"axis": "0.10 0.84 -0.53", "force_constant_eV/Å²": 13.7, "own_wavenumber_cm⁻¹": 394, "quartiles_cm⁻¹": [240, 320, 430]}, {"axis": "-0.03 0.53 0.84", "force_constant_eV/Å²": 12.9, "own_wavenumber_cm⁻¹": 383, "quartiles_cm⁻¹": [240, 300, 410]}]}], "bonds_by_method_Å": {"mean from Mg#1 to C#2, C#3, C#4 and C#5": {"r²SCAN": 2.086, "HSE06": 2.091, "PBEsol": 2.088, "RPBE": 2.086}}, "host_crystal": {"primitive_cell_Å": ["3.0779 0.0000 0.0000", "-1.5390 2.6655 0.0000", "0.0000 0.0000 10.0772"], "supercell_matrices": {"96 sites": [[4, 2, 0], [-2, 2, 0], [1, 2, 1]]}}, "run_times": ["r²SCAN relaxation, force constants and local modes, in VASP, in the small cell (96 atoms): 11,681 s on 16 vCPUs (Intel Xeon).", "HSE06 relaxation and displacements, in VASP, in the small cell (96 atoms): 6,168 s on 32 vCPUs (AMD EPYC).", "PBEsol relaxation and displacements, in VASP, in the small cell (96 atoms): 740 s on 16 vCPUs (Intel Xeon).", "RPBE relaxation and displacements, in VASP, in the small cell (96 atoms): 828 s on 16 vCPUs (AMD EPYC).", "r²SCAN single point at another spin, in VASP, in the small cell (96 atoms): 200 s on 16 vCPUs (AMD EPYC)."]}